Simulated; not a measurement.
{"material": "Fm-3m MnO(100) on Fm-3m CaS(100)", "family": "junctions of semiconductors and insulators", "design": {"substrate": "CaS", "film": "MnO", "fit": 1}, "method": "One abrupt interface between two stoichiometric slabs in vacuum, at 0 K, with the film strained to the substrate. Indices are on the axes of each space group's standard setting. Each crystal was relaxed beforehand in r²SCAN+rVV10 in VASP. The learned potential PET-MAD ranked its faces and endings, and with D3 chose the arrangement, and but for magnetic metals and some other magnets set the film's thinning and inner displacements and each slab's far face, which DFT holds as they are. r²SCAN+rVV10 in our DFT code (PAW, 480 eV, dipole correction) relaxed up to 6 Å on each side of the interface, and the same atoms of each slab alone, for up to three pairs of endings. The values are those of the pair with the highest work of separation less the cost of its two cuts, which is the potential's less what the bare slabs gain in DFT. Band edges are those of the unstrained bulk crystals in HSE06, plus any spin–orbit shift from r²SCAN in VASP, lined up by the atoms' potentials in each slab's middle, and followed to the interface along any field there.", "check_against_measurements": {"summary": "The valence offsets were compared with published measurements on 103 pairs, whatever face was measured, and the conduction offsets on 40, many of them derived from measured gaps. They were 0.91 and 0.93 eV off (root mean square). Half of the valence offsets were within 0.38 eV, but 19 missed by over 1 eV, and the worst by 3.9 eV. Sorted afterwards, those with a face that is said to be made neutral by a partly filled plane, or with a warning of a field, did no better than predicting no change, and those with a gap of over 6 eV were about 1.2 eV off. The work and the dipole are unchecked. About a fifth of the library was added after this comparison: most of its magnets, ordered alloys and semimetals, every crystal of over 24 atoms, and those with Pr, Nd or a noble gas.", "properties": {"valence offset": {"bar": "missed, with a mean error in a change of 0.92 eV, against a bar of 0.35 and 1.76 for predicting no change", "least_change_taken_as_resolved": "0.95 eV"}, "conduction offset": {"bar": "missed, with a mean error in a change of 0.70 eV, against a bar of 0.35 and 1.42 for predicting no change", "least_change_taken_as_resolved": "0.95 eV"}}}, "known_limit": "Our DFT code often warns that a k-mesh, which is shifted off Γ, lacks the crystal's symmetry. For 107 bulk crystals with that warning, the HSE06 gaps were within 0.1 eV of VASP's. Its effect on the slabs is untested.", "warnings": ["HSE06 can miss a magnet's gap by over 1 eV. It makes those of iron(III)'s and chromium(III)'s oxides too wide, and those of manganese(II)'s compounds too narrow.", "Nothing tests how far the two crystals would react in time, or whether this interface could be grown. Other faces, endings or oxygen contents can give very different values."], "substrate": {"formula": "CaS", "space_group": "Fm-3m", "lattice_lengths_A": [5.684, 5.684, 5.684], "face": "(100)", "cells_in_the_ending": 1, "outer_planes_before_relaxing": "CaS, CaS at 2.8 Å", "on_the_relaxed_bare_face": "each element's outermost atom lies at a depth of 0.0 Å for S and 0.1 Å for Ca", "hse06_gap_eV": 3.4, "r2scan_rvv10_gap_without_spin_orbit_coupling_eV": 2.75, "spin_orbit_coupling_included": false, "bare_ionisation_energy_eV": 5.33, "bare_electron_affinity_eV": 1.94}, "film": {"formula": "MnO", "space_group": "Fm-3m", "lattice_lengths_A": [4.399, 4.399, 4.399], "face": "(100)", "cells_in_the_ending": 1, "outer_planes_before_relaxing": "Mn₂O₂, Mn₂O₂ at 2.2 Å", "on_the_relaxed_bare_face": "each element's outermost atom lies at a depth of 0.0 Å for O and 0.0 Å for Mn", "space_group_note": "The group is that without the spins. The cell was relaxed in a magnetic order of lower symmetry.", "note": "The lattice lengths are the unstrained crystal's, and the bare levels the strained film's.", "hse06_gap_eV": 3.01, "r2scan_rvv10_gap_without_spin_orbit_coupling_eV": 1.68, "spin_orbit_coupling_included": false, "bare_ionisation_energy_eV": 5.02, "bare_electron_affinity_eV": 2.01}, "fit": "4 cells of MnO(100) on 5 of CaS(100), with [010] along [01-3], in 80.8 Å² and 214 atoms; the film is strained by +3.2% and +1.2% in the plane and −2.4% along its normal", "values": {"valence_offset_eV": 0.26, "conduction_offset_eV": -0.13, "work_of_separation_J_per_m2": 0.79, "shortest_distance_across_A": 2.47, "interface_dipole_eV": -0.06, "alignment": "between types I and II, as the two conduction edges are nearly level"}, "standard_errors": {}, "definitions": {"valence_offset_eV": "The film's valence edge less the substrate's.", "conduction_offset_eV": "The film's conduction edge less the substrate's.", "work_of_separation_J_per_m2": "The energy to part the interface into two relaxed slabs, with the film still strained.", "shortest_distance_across_A": "The shortest distance between an atom of the substrate and one of the film.", "interface_dipole_eV": "How far joining raises the film's levels against the substrate's, from where a common vacuum level puts them."}, "search": ["the learned potential PET-MAD, with D3's dispersion, relaxed 32 placings, and has a work of separation of 0.45 J/m² for this one", "CaS ends, before relaxing and in one cell of its face, in CaS, CaS at 2.8 Å", "MnO ends, before relaxing and in one cell of its face, in Mn₂O₂, Mn₂O₂ at 2.2 Å", "the potential has no spin, and was given Mg in place of Mn", "in the search, magnetic MnO kept its bulk's structure throughout"], "other_endings": [], "bonding": "shortest distance across 2.47 Å (O–Ca, the film's atom first); contacts within 1.17 times their covalent radii and 0.7 Å of both atoms' shortest: O–Ca 5.0 per nm² at 2.47–2.56 Å, Mn–S 1.2 per nm² at 2.49 Å, Mn–Ca 6.2 per nm² at 3.15–3.27 Å", "magnetism": ["bulk MnO is antiferromagnetic, with 4.4 µB on Mn, which came lowest from 3 collinear starts in VASP's r²SCAN before it was relaxed, by 50 meV for each magnetic atom; longer and non-collinear orders weren't tried, and the real crystal's may differ", "in our DFT code's spheres, which differ from VASP's, its magnetic atoms nearest the interface have 3.9 to 4.1 µB on Mn, against 4.1 µB on Mn at the bare face; inside the slab they have 4.1 µB on Mn", "MnO's cells are counted as magnetic ones, and its slab's moments needn't cancel", "with spins started as in the bulk, the joined cell has 0.0 µB, and its parts 0.0"], "moments_of_the_structures_atoms_bohr_magnetons": [-0.0, 0.0, -0.0, 0.0, 0.0, 0.0, 0.0, 0.0, 0.0, 0.0, 0.0, 0.0, -0.0, 0.01, -0.0, 0.0, 0.0, 0.0, 0.0, 0.0, 0.0, 0.0, 0.0, -0.0, 0.0, 0.0, -0.0, 0.02, -0.0, 0.0, -0.0, 0.0, -0.0, 0.0, 0.0, -0.0, -0.0, 0.0, 0.0, -0.0, 0.0, 0.01, -0.0, 0.0, -0.0, 0.0, -0.0, 0.0, -0.0, -0.0, 0.0, -0.0, -0.0, -0.0, 0.01, -0.03, -0.0, 0.0, -0.0, 0.0, -0.0, 0.0, -0.0, -0.0, -0.0, -0.0, -0.0, -0.0, -0.0, -0.03, 4.13, 0.04, -4.13, -0.04, 4.12, -0.02, -4.12, 0.02, 4.12, 0.0, -4.12, -0.0, 4.12, -0.0, -4.12, 0.0, 4.12, 0.0, -4.12, 0.0, 4.12, 0.0, -4.08, 0.0, 4.12, -0.0, -4.11, -0.0, 3.99, 0.02, -4.15, -0.02, 3.93, -0.02, -4.04, 0.02, 4.13, 0.04, -4.13, -0.04, 4.12, -0.02, -4.12, 0.02, 4.12, 0.0, -4.12, -0.0, 4.12, 0.0, -4.12, 0.0, 4.12, 0.0, -4.12, 0.0, 4.12, -0.0, -4.09, -0.0, 4.11, 0.0, -3.99, -0.0, 4.02, 0.03, -4.15, -0.0, 4.13, -0.01, -3.89, 0.06, 4.13, 0.04, -4.13, -0.04, 4.12, -0.02, -4.12, 0.02, 4.12, 0.0, -4.12, -0.0, 4.12, -0.0, -4.12, 0.0, 4.12, -0.0, -4.12, -0.0, 4.1, 0.0, -4.12, 0.0, 4.13, -0.01, -4.12, -0.0, 4.14, 0.01, -3.99, -0.02, 3.95, -0.01, -3.98, 0.03, 4.13, 0.04, -4.13, -0.04, 4.12, -0.02, -4.12, 0.02, 4.12, 0.0, -4.12, -0.0, 4.12, -0.0, -4.12, 0.0, 4.12, -0.0, -4.12, -0.0, 4.1, -0.0, -4.12, -0.01, 4.13, -0.01, -4.15, -0.0, 4.16, 0.0, -3.98, -0.03, 3.88, -0.04, -3.97, 0.02], "structure": {"cell_A": [[4.019, 8.039, 0.0], [-8.039, 4.019, 0.0], [0.0, 0.0, 50.4]], "symbols": "Ca S Ca S Ca S Ca S Ca S Ca S Ca S Ca S Ca S Ca S Ca S Ca S Ca S Ca S Ca S Ca S Ca S Ca S Ca S Ca S Ca S Ca S Ca S Ca S Ca S Ca S Ca S Ca S Ca S Ca S Ca S Ca S Ca S Ca S Ca S Mn O Mn O Mn O Mn O Mn O Mn O Mn O Mn O Mn O Mn O Mn O Mn O Mn O Mn O Mn O Mn O Mn O Mn O Mn O Mn O Mn O Mn O Mn O Mn O Mn O Mn O Mn O Mn O Mn O Mn O Mn O Mn O Mn O Mn O Mn O Mn O Mn O Mn O Mn O Mn O Mn O Mn O Mn O Mn O Mn O Mn O Mn O Mn O Mn O Mn O Mn O Mn O Mn O Mn O Mn O Mn O Mn O Mn O Mn O Mn O Mn O Mn O Mn O Mn O Mn O Mn O Mn O Mn O Mn O Mn O Mn O Mn O", "substrate_atoms": 70, "positions_from_the_learned_potential_A": [[-4.02, 4.02, 6.65], [-2.01, 6.03, 6.57], [-2.01, 6.03, 9.41], [-4.02, 4.02, 9.44], [-4.02, 4.02, 12.26], [-2.01, 6.03, 12.26], [-2.01, 6.03, 15.11], [-4.02, 4.02, 15.11], [-4.02, 4.02, 17.95], [-2.01, 6.03, 17.95], [-2.01, 6.05, 20.78], [-4.03, 4.03, 20.8], [-4.09, 4.05, 23.59], [-1.96, 6.08, 23.63], [-4.02, 8.04, 6.65], [-2.01, 10.05, 6.57], [-2.01, 10.05, 9.41], [-4.02, 8.04, 9.44], [-4.02, 8.04, 12.26], [-2.01, 10.05, 12.26], [-2.01, 10.05, 15.11], [-4.02, 8.04, 15.11], [-4.02, 8.04, 17.95], [-2.01, 10.05, 17.95], [-2.01, 10.05, 20.79], [-4.01, 8.04, 20.8], [-3.95, 8.01, 23.57], [-2.0, 10.05, 23.7], [-4.02, 12.06, 6.65], [-6.03, 6.03, 6.57], [-6.03, 6.03, 9.41], [-4.02, 12.06, 9.44], [0.0, 0.0, 12.26], [-6.03, 6.03, 12.26], [-6.03, 6.03, 15.11], [0.0, 0.0, 15.11], [0.0, 0.0, 17.95], [-6.03, 6.03, 17.95], [-6.03, 6.01, 20.78], [4.01, 8.04, 20.8], [-4.04, 11.99, 23.58], [-6.08, 5.98, 23.63], [0.0, 4.02, 6.65], [2.01, 6.03, 6.57], [2.01, 6.03, 9.41], [0.0, 4.02, 9.44], [0.0, 4.02, 12.26], [2.01, 6.03, 12.26], [2.01, 6.03, 15.11], [0.0, 4.02, 15.11], [0.0, 4.02, 17.95], [2.01, 6.03, 17.95], [2.03, 6.03, 20.78], [0.0, 4.02, 20.75], [-0.0, 4.02, 23.43], [2.06, 5.98, 23.63], [0.0, 8.04, 6.65], [-2.01, 2.01, 6.57], [-2.01, 2.01, 9.41], [0.0, 8.04, 9.44], [0.0, 8.04, 12.26], [-2.01, 2.01, 12.26], [-2.01, 2.01, 15.11], [0.0, 8.04, 15.11], [0.0, 8.04, 17.95], [-2.01, 2.01, 17.95], [-2.03, 2.01, 20.79], [0.0, 8.05, 20.8], [0.03, 8.11, 23.58], [-2.06, 2.06, 23.64], [-1.46, 6.88, 43.83], [-5.48, 3.87, 43.83], [-4.48, 5.88, 43.83], [-2.47, 4.87, 43.83], [-5.42, 3.89, 41.69], [-4.42, 5.9, 41.69], [-2.41, 4.89, 41.69], [-1.4, 6.9, 41.69], [-4.35, 5.92, 39.54], [-2.34, 4.91, 39.54], [-1.34, 6.92, 39.54], [-5.36, 3.91, 39.54], [-2.28, 4.93, 37.4], [-1.28, 6.94, 37.4], [-5.3, 3.93, 37.4], [-4.29, 5.94, 37.4], [-1.22, 6.96, 35.25], [-5.24, 3.95, 35.25], [-4.23, 5.96, 35.25], [-2.22, 4.95, 35.25], [-5.17, 3.97, 33.11], [-4.17, 5.98, 33.11], [-2.16, 4.97, 33.11], [-1.16, 6.98, 33.11], [-4.11, 6.0, 30.96], [-2.1, 4.99, 30.96], [-1.09, 7.0, 30.96], [-5.11, 3.99, 30.96], [-2.04, 5.01, 28.81], [-1.03, 7.02, 28.81], [-5.05, 4.01, 28.81], [-4.05, 6.02, 28.81], [-7.0, 5.04, 26.67], [-4.99, 4.03, 26.67], [-3.99, 6.04, 26.67], [-1.98, 5.04, 26.67], [-0.46, 3.87, 43.83], [-0.46, 8.89, 43.83], [-3.47, 2.86, 43.83], [-1.46, 1.86, 43.83], [-0.4, 8.91, 41.69], [-3.41, 2.88, 41.69], [-1.4, 1.88, 41.69], [-0.4, 3.89, 41.69], [-3.35, 2.9, 39.54], [-1.34, 1.9, 39.54], [-0.33, 3.91, 39.54], [-0.33, 8.93, 39.54], [-1.28, 1.92, 37.4], [-0.27, 3.93, 37.4], [-0.27, 8.95, 37.4], [-3.29, 2.92, 37.4], [-0.21, 3.95, 35.25], [-0.21, 8.97, 35.25], [-3.23, 2.94, 35.25], [-1.22, 1.94, 35.25], [-0.15, 8.99, 33.11], [-3.16, 2.96, 33.11], [-1.16, 1.96, 33.11], [-0.15, 3.97, 33.11], [-3.1, 2.98, 30.96], [-1.09, 1.98, 30.96], [-0.09, 3.99, 30.96], [-0.09, 9.01, 30.96], [-1.03, 2.0, 28.81], [-0.03, 4.01, 28.81], [-0.03, 9.03, 28.81], [-3.04, 3.0, 28.81], [-1.98, 10.06, 26.67], [0.03, 9.05, 26.67], [-2.98, 3.03, 26.67], [-0.97, 2.02, 26.67], [-7.49, 4.87, 43.83], [0.55, 5.88, 43.83], [1.55, 7.89, 43.83], [-4.48, 10.9, 43.83], [0.61, 5.9, 41.69], [1.61, 7.91, 41.69], [-4.42, 10.92, 41.69], [-7.43, 4.89, 41.69], [1.67, 7.93, 39.54], [-4.35, 10.94, 39.54], [-7.37, 4.91, 39.54], [0.67, 5.92, 39.54], [-4.29, 10.96, 37.4], [-7.31, 4.93, 37.4], [0.73, 5.94, 37.4], [1.74, 7.95, 37.4], [-7.25, 4.95, 35.25], [0.79, 5.96, 35.25], [1.8, 7.97, 35.25], [-4.23, 10.98, 35.25], [0.85, 5.98, 33.11], [1.86, 7.99, 33.11], [-4.17, 11.0, 33.11], [-7.18, 4.97, 33.11], [1.92, 8.01, 30.96], [-4.11, 11.02, 30.96], [-7.12, 4.99, 30.96], [0.92, 6.0, 30.96], [-4.05, 11.04, 28.81], [-7.06, 5.01, 28.81], [0.98, 6.02, 28.81], [1.98, 8.03, 28.81], [-0.97, 7.04, 26.67], [1.04, 6.04, 26.67], [2.04, 8.05, 26.67], [-3.99, 11.06, 26.67], [-2.47, 9.9, 43.83], [-6.49, 6.88, 43.83], [-5.48, 8.89, 43.83], [-3.47, 7.89, 43.83], [-6.43, 6.9, 41.69], [-5.42, 8.91, 41.69], [-3.41, 7.91, 41.69], [-2.41, 9.92, 41.69], [-5.36, 8.93, 39.54], [-3.35, 7.93, 39.54], [-2.34, 9.94, 39.54], [-6.36, 6.92, 39.54], [-3.29, 7.95, 37.4], [-2.28, 9.96, 37.4], [-6.3, 6.94, 37.4], [-5.3, 8.95, 37.4], [-2.22, 9.98, 35.25], [-6.24, 6.96, 35.25], [-5.24, 8.97, 35.25], [-3.23, 7.97, 35.25], [-6.18, 6.98, 33.11], [-5.17, 8.99, 33.11], [-3.16, 7.99, 33.11], [-2.16, 10.0, 33.11], [-5.11, 9.01, 30.96], [-3.1, 8.01, 30.96], [-2.1, 10.02, 30.96], [-6.12, 7.0, 30.96], [-3.04, 8.03, 28.81], [-2.04, 10.04, 28.81], [-6.06, 7.02, 28.81], [-5.05, 9.03, 28.81], [0.03, 4.03, 26.67], [-5.99, 7.04, 26.67], [-4.99, 9.05, 26.67], [-2.98, 8.05, 26.67]], "relaxed_positions_A": [[-4.02, 4.02, 6.65], [-2.01, 6.03, 6.57], [-2.01, 6.03, 9.41], [-4.02, 4.02, 9.44], [-4.02, 4.02, 12.26], [-2.01, 6.03, 12.26], [-2.01, 6.03, 15.11], [-4.02, 4.02, 15.11], [-4.02, 4.02, 17.95], [-2.01, 6.03, 17.95], [-2.0, 6.04, 20.84], [-4.02, 4.02, 20.84], [-4.08, 4.05, 23.74], [-1.93, 6.04, 23.72], [-4.02, 8.04, 6.65], [-2.01, 10.05, 6.57], [-2.01, 10.05, 9.41], [-4.02, 8.04, 9.44], [-4.02, 8.04, 12.26], [-2.01, 10.05, 12.26], [-2.01, 10.05, 15.11], [-4.02, 8.04, 15.11], [-4.02, 8.04, 17.95], [-2.01, 10.05, 17.95], [-2.01, 10.04, 20.81], [-4.0, 8.02, 20.85], [-3.91, 7.98, 23.78], [-1.99, 10.03, 23.7], [-4.02, 12.06, 6.65], [-6.03, 6.03, 6.57], [-6.03, 6.03, 9.41], [-4.02, 12.06, 9.44], [0.0, 0.0, 12.26], [-6.03, 6.03, 12.26], [-6.03, 6.03, 15.11], [0.0, 0.0, 15.11], [0.0, 0.0, 17.95], [-6.03, 6.03, 17.95], [-6.02, 6.0, 20.84], [4.02, 8.03, 20.85], [-4.05, 11.95, 23.78], [-6.07, 5.98, 23.74], [0.0, 4.02, 6.65], [2.01, 6.03, 6.57], [2.01, 6.03, 9.41], [0.0, 4.02, 9.44], [0.0, 4.02, 12.26], [2.01, 6.03, 12.26], [2.01, 6.03, 15.11], [0.0, 4.02, 15.11], [0.0, 4.02, 17.95], [2.01, 6.03, 17.95], [2.04, 6.02, 20.84], [0.01, 4.01, 20.79], [0.02, 4.0, 23.54], [2.05, 5.94, 23.73], [0.0, 8.04, 6.65], [-2.01, 2.01, 6.57], [-2.01, 2.01, 9.41], [0.0, 8.04, 9.44], [0.0, 8.04, 12.26], [-2.01, 2.01, 12.26], [-2.01, 2.01, 15.11], [0.0, 8.04, 15.11], [0.0, 8.04, 17.95], [-2.01, 2.01, 17.95], [-2.02, 2.0, 20.84], [0.01, 8.04, 20.84], [0.06, 8.1, 23.73], [-2.02, 2.05, 23.73], [-1.46, 6.89, 43.69], [-5.48, 3.87, 43.69], [-4.48, 5.88, 43.69], [-2.47, 4.88, 43.69], [-5.42, 3.89, 41.54], [-4.42, 5.9, 41.54], [-2.41, 4.9, 41.54], [-1.4, 6.91, 41.54], [-4.36, 5.92, 39.39], [-2.35, 4.92, 39.39], [-1.34, 6.93, 39.39], [-5.36, 3.91, 39.39], [-2.29, 4.94, 37.25], [-1.28, 6.95, 37.25], [-5.3, 3.93, 37.25], [-4.3, 5.94, 37.25], [-1.22, 6.97, 35.1], [-5.24, 3.95, 35.1], [-4.23, 5.96, 35.1], [-2.22, 4.96, 35.1], [-5.18, 3.98, 32.96], [-4.17, 5.99, 32.96], [-2.16, 4.98, 32.96], [-1.16, 6.99, 32.96], [-4.11, 6.03, 30.81], [-2.13, 5.01, 30.85], [-1.12, 7.06, 30.8], [-5.14, 3.95, 30.79], [-2.06, 5.07, 28.77], [-1.13, 7.11, 28.66], [-5.05, 3.97, 28.57], [-4.07, 5.99, 28.65], [-7.07, 5.25, 26.48], [-4.58, 3.94, 26.2], [-4.02, 6.01, 26.5], [-1.93, 5.06, 26.73], [-0.46, 3.87, 43.69], [-0.46, 8.9, 43.69], [-3.47, 2.87, 43.69], [-1.46, 1.86, 43.69], [-0.4, 8.92, 41.54], [-3.41, 2.89, 41.54], [-1.4, 1.88, 41.54], [-0.4, 3.89, 41.54], [-3.35, 2.91, 39.39], [-1.34, 1.9, 39.39], [-0.34, 3.91, 39.39], [-0.34, 8.94, 39.39], [-1.28, 1.92, 37.25], [-0.28, 3.93, 37.25], [-0.28, 8.96, 37.25], [-3.29, 2.93, 37.25], [-0.21, 3.95, 35.1], [-0.21, 8.98, 35.1], [-3.23, 2.95, 35.1], [-1.22, 1.95, 35.1], [-0.15, 9.0, 32.96], [-3.17, 2.97, 32.96], [-1.16, 1.97, 32.96], [-0.15, 3.98, 32.96], [-3.16, 2.97, 30.8], [-1.1, 1.95, 30.84], [-0.08, 4.01, 30.88], [-0.14, 9.02, 30.79], [-1.06, 1.99, 28.77], [-0.04, 4.02, 28.85], [-0.08, 9.01, 28.55], [-3.13, 2.93, 28.67], [-1.69, 10.11, 26.17], [-0.01, 8.64, 26.22], [-2.72, 3.15, 26.5], [-0.95, 2.21, 26.73], [-7.49, 4.88, 43.69], [0.54, 5.88, 43.69], [1.55, 7.89, 43.69], [-4.48, 10.91, 43.69], [0.61, 5.9, 41.54], [1.61, 7.91, 41.54], [-4.42, 10.93, 41.54], [-7.43, 4.9, 41.54], [1.67, 7.93, 39.39], [-4.36, 10.95, 39.39], [-7.37, 4.92, 39.39], [0.67, 5.92, 39.39], [-4.3, 10.97, 37.25], [-7.31, 4.94, 37.25], [0.73, 5.94, 37.25], [1.73, 7.95, 37.25], [-7.25, 4.96, 35.1], [0.79, 5.96, 35.1], [1.8, 7.97, 35.1], [-4.23, 10.99, 35.1], [0.85, 5.99, 32.96], [1.86, 7.99, 32.96], [-4.17, 11.01, 32.96], [-7.19, 4.98, 32.96], [1.93, 8.0, 30.8], [-4.08, 11.02, 30.78], [-7.11, 4.95, 30.8], [0.93, 6.04, 30.83], [-4.01, 11.07, 28.45], [-7.0, 4.93, 28.65], [1.01, 6.05, 28.74], [1.95, 8.05, 28.62], [-0.96, 6.83, 26.47], [0.96, 5.88, 26.71], [2.01, 8.11, 26.47], [-4.08, 11.55, 26.22], [-2.47, 9.9, 43.69], [-6.49, 6.89, 43.69], [-5.48, 8.9, 43.69], [-3.47, 7.89, 43.69], [-6.43, 6.91, 41.54], [-5.42, 8.92, 41.54], [-3.41, 7.91, 41.54], [-2.41, 9.92, 41.54], [-5.36, 8.94, 39.39], [-3.35, 7.93, 39.39], [-2.35, 9.94, 39.39], [-6.37, 6.93, 39.39], [-3.29, 7.95, 37.25], [-2.29, 9.96, 37.25], [-6.3, 6.95, 37.25], [-5.3, 8.96, 37.25], [-2.22, 9.98, 35.1], [-6.24, 6.97, 35.1], [-5.24, 8.98, 35.1], [-3.23, 7.97, 35.1], [-6.18, 6.99, 32.96], [-5.18, 9.0, 32.96], [-3.17, 7.99, 32.96], [-2.16, 10.0, 32.96], [-5.05, 9.05, 30.79], [-3.11, 8.06, 30.78], [-2.12, 10.02, 30.78], [-6.09, 7.01, 30.83], [-3.08, 8.09, 28.44], [-2.03, 10.05, 28.31], [-6.03, 7.0, 28.76], [-4.99, 9.13, 28.63], [0.04, 4.04, 26.8], [-6.11, 7.02, 26.73], [-5.24, 8.99, 26.46], [-3.44, 8.01, 26.25]], "largest_force_eV_per_A": 0.076}, "run_times": ["structure search with the learned potential PET-MAD and D3 (214 atoms): 85 s on 16 vCPUs (Intel Xeon).", "r²SCAN+rVV10 potentials and edges of a bulk crystal in our DFT code, 2 runs (2 to 4 atoms): 4 to 5 s each on 16 vCPUs (AMD EPYC).", "HSE06 band edges of a bulk crystal in our DFT code, 2 runs (2 to 4 atoms): 9 to 10 s each on 16 vCPUs (AMD EPYC, Intel Xeon).", "r²SCAN+rVV10 relaxation of a slab in our DFT code, 4 runs (70 to 214 atoms): 35 to 3,666 s each on 16 vCPUs (AMD EPYC, Intel Xeon).", "r²SCAN+rVV10 single point of a slab in our DFT code, 3 runs (70 to 214 atoms): 28 to 590 s each on 16 vCPUs (Intel Xeon)."]}